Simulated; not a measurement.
{"series": "The size of Mn on a site of In in crystals with a gap, at the charge 0", "what_changes": "the host", "about": "These values are gathered from the members' own records, and the series may have further members that aren't given here. A pair of members is compared in the methods that have both. The methods disagree on it if two put it in opposite orders, each by more than any stated margin, and it's otherwise too close to tell if one is within that margin. Signs are counted likewise. A percentage is null where the mean size is within the margin. Agreement between methods doesn't show that they're right.", "quantities": [{"quantity": "the relaxation volume, in Å³", "methods_and_checks": ["Plane-wave PAW DFT, from supercells' stresses, with each method on its own lattice. Against measurements, and as a share of their mean size, HSE06 missed the volumes of 12 dopants in Si, Ge, GaAs and diamond by 20% on average, the pressure shifts of 16 levels in Si, Ge, GaAs and InP by 19%, and the traceless dipoles of 6 defects in Si and diamond by 26%, with every clear sign right. Most of those levels' shifts are largely the band's own. No other host was checked, and so no oxide or nitride."], "members": [{"member": "bixbyite In2O3", "HSE06": -5.8, "DD-r²SCAN": -5.7, "r²SCAN": -6.0}, {"member": "zinc-blende InP", "HSE06": -7.0, "DD-r²SCAN": -8.2, "r²SCAN": -10.2}], "agreement": {"margin": 0.7, "all methods": {"on_each_member's_sign": {"agree": 2, "disagree": 0}, "on_each_pair's_order": {"agree": 1, "disagree": 0}}, "DD-r²SCAN against HSE06": {"on_each_member's_sign": {"agree": 2, "disagree": 0}, "on_each_pair's_order": {"agree": 1, "disagree": 0}, "mean_difference": -0.55, "mean_absolute_difference_as_percent_of_the_mean_size": 10.2, "mean_absolute_difference_in_changes_between_members_as_percent_of_their_mean_size": 108.3}, "r²SCAN against HSE06": {"on_each_member's_sign": {"agree": 2, "disagree": 0}, "on_each_pair's_order": {"agree": 1, "disagree": 0}, "mean_difference": -1.7, "mean_absolute_difference_as_percent_of_the_mean_size": 26.6, "mean_absolute_difference_in_changes_between_members_as_percent_of_their_mean_size": 250.0}}}]}